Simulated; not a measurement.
{"formula": "La6Ge2RuS14", "space_group": "P3", "property": "Bader charges", "method": {"name": "r²SCAN, with Bader's analysis of the density", "program": "our DFT code", "known_error": "In our tests on over 100 crystals, our DFT code's and VASP's mean charges of an element differed by 0.01 e in the median, and by about 0.3 e at most, in perchlorates, where our DFT code's match a calculation with all the electrons."}, "notes": ["Sites are numbered by element in the order of the structure's list, and are given only where an element's atoms differ by 0.05 e or more.", "A Bader charge is not an oxidation state: in a salt it's usually smaller, and in an alloy it also counts how the atoms share the space.", "Our own script averages the atoms' charges, and gives any maximum of the density on a bond between two like atoms of a non-metal or metalloid to those atoms.", "The remaining notes are on the crystal's structure and ground state.", "The gap in r²SCAN is typically 20 to 30% too narrow, by our tests."], "structure": {"cell": {"a": 10.315, "c": 5.864}, "sites": [["La", "3d", 0.0202, 0.4605, 0], ["La", "3d", 0.3117, 0.2078, 0.4952], ["Ge", "1a", 0, 0, 0.9176], ["Ge", "1b", "1/3", "2/3", 0.4128], ["Ru", "1c", "2/3", "1/3", 0.265], ["S", "1a", 0, 0, 0.289], ["S", "1b", "1/3", "2/3", 0.7844], ["S", "3d", 0.0799, 0.2266, 0.7713], ["S", "3d", 0.1902, 0.7502, 0.2666], ["S", "3d", 0.432, 0.2476, 0.0355], ["S", "3d", 0.513, 0.098, 0.4875]], "relaxed_in": "r²SCAN", "starting_structure": "a guess, made by putting other elements into another crystal's structure, and relaxing or resizing it with learned potentials"}, "values": {"mean_charges_e": {"La": 1.94, "Ge": 1.44, "Ru": 0.6, "S": -1.08}, "charges_of_unlike_sites_e": {"S1": -1.05, "S2": -1.06, "S3": -1.04, "S4": -1.03, "S5": -1.13, "S6": -1.13}, "mean_basin_volumes_Å3": {"La": 20.8, "Ge": 12.1, "Ru": 15.5, "S": 26.9}}, "ground_state": {"method": "r²SCAN", "program": "our DFT code", "energy_above_hull_meV_per_atom": 0, "magnetic_order": "none"}, "run_times": {"this_property": ["Our DFT code, r²SCAN single point with Bader charges (23 atoms, 112 k-points): 25 s on 16 vCPUs (AMD EPYC)."]}}